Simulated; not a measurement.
{"series": "Core-level shifts of N in rutile SnO₂", "what_changes": "its site, its partner and the charge", "about": "These values are gathered from the members' own records, and the series may have further members that aren't given here. A pair of members is compared in the methods that have both. The methods disagree on it if two put it in opposite orders, each by more than any stated margin, and it's otherwise too close to tell if one is within that margin. Signs are counted likewise. A percentage is null where the mean size is within the margin. Agreement between methods doesn't show that they're right.", "quantities": [{"quantity": "its N 1s shift, against the line of N_O(-1) in the same crystal, in eV", "methods_and_checks": ["Each is a ΔSCF shift in VASP, with a whole core hole, on r²SCAN's structure in a cell of 120 sites, and is positive for a higher binding energy. A small v is a vacancy. This method missed its lab check: r²SCAN's shifts of hosts' atoms were a mean 56% off those measured for the same bonds at surfaces, at interfaces and in films, mostly too large at charged defects and too small at neutral ones, and its shifts of guests were 89% off. That of Si–H in silicon had the wrong sign, and no metal's line was checked."], "members": [{"member": "F_O–N_O(0)", "note": "The N has 3 Sn at 2.00 to 2.03 Å.", "r²SCAN": 0.78, "HSE06": 0.8, "PBEsol": 0.74}, {"member": "N_O–H_i(0)", "note": "The N has 1 H at 1.03 Å, 3 Sn at 2.10 to 2.12 Å and 1 O at 2.69 Å.", "r²SCAN": 2.25, "HSE06": 2.24, "PBEsol": 2.04}, {"member": "N_O–Nb_Sn(0)", "note": "The N has 1 Nb at 1.86 Å and 2 Sn at 2.08 to 2.11 Å.", "r²SCAN": 1.11, "HSE06": 1.13, "PBEsol": 0.99}, {"member": "N_O–Sb_Sn(0)", "note": "The N has 1 Sb at 1.96 Å and 2 Sn at 2.03 to 2.04 Å.", "r²SCAN": 0.91, "HSE06": 0.92, "PBEsol": 0.84}, {"member": "N_O–Ta_Sn(0)", "note": "The N has 1 Ta at 1.89 Å and 2 Sn at 2.06 to 2.09 Å.", "r²SCAN": 0.94, "HSE06": 0.94, "PBEsol": 0.84}, {"member": "N_O–v_O(+1)", "note": "The N has 3 Sn at 1.99 to 2.10 Å.", "r²SCAN": 1.53, "HSE06": 1.55, "PBEsol": 1.43}], "agreement": {"margin": 0.1, "all methods": {"on_each_member's_sign": {"agree": 6, "disagree": 0}, "on_each_pair's_order": {"agree": 12, "disagree": 0, "too_close_to_tell": 3}}, "HSE06 against r²SCAN": {"on_each_member's_sign": {"agree": 6, "disagree": 0}, "on_each_pair's_order": {"agree": 14, "disagree": 0, "too_close_to_tell": 1}, "mean_difference": 0.01, "mean_absolute_difference_as_percent_of_the_mean_size": 1.1, "mean_absolute_difference_in_changes_between_members_as_percent_of_their_mean_size": 2.3}, "PBEsol against r²SCAN": {"on_each_member's_sign": {"agree": 6, "disagree": 0}, "on_each_pair's_order": {"agree": 12, "disagree": 0, "too_close_to_tell": 3}, "mean_difference": -0.107, "mean_absolute_difference_as_percent_of_the_mean_size": 8.5, "mean_absolute_difference_in_changes_between_members_as_percent_of_their_mean_size": 10.7}}}]}